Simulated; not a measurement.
{"formula": "Ti2Ru5B4", "space_group": "Pbam", "property": "Bader charges", "method": {"name": "r²SCAN, with Bader's analysis of the density", "program": "our DFT code", "known_error": "In our tests on over 100 crystals, our DFT code's and VASP's mean charges of an element differed by 0.01 e in the median, and by about 0.3 e at most, in perchlorates, where our DFT code's match a calculation with all the electrons."}, "notes": ["Sites are numbered by element in the order of the structure's list, and are given only where an element's atoms differ by 0.05 e or more.", "A Bader charge is not an oxidation state: in a salt it's usually smaller, and in an alloy it also counts how the atoms share the space.", "Our own script averages the atoms' charges, and gives any maximum of the density on a bond between two like atoms of a non-metal or metalloid to those atoms.", "Electrons between the atoms, as in an electride, count as an atom's unless the density has a maximum there."], "values": {"mean_charges_e": {"Ti": 1.51, "Ru": -0.36, "B": -0.3}, "charges_of_unlike_sites_e": {"Ru1": -0.55, "Ru2": -0.56, "Ru3": -0.08, "B1": -0.27, "B2": -0.33}, "mean_basin_volumes_Å3": {"Ti": 9.2, "Ru": 14.7, "B": 7.5}}, "structure": {"cell": {"a": 8.587, "b": 9.752, "c": 2.918}, "sites": [["Ti", "4g", 0.16, 0.1826, 0], ["Ru", "2b", 0, 0, 0.5], ["Ru", "4h", 0.0932, 0.7336, 0.5], ["Ru", "4h", 0.174, 0.4435, 0.5], ["B", "4g", 0.0352, 0.5843, 0], ["B", "4g", 0.145, 0.8971, 0]], "relaxed_in": "r²SCAN", "starting_structure": "a guess, made by putting other elements into another crystal's structure, and relaxing or resizing it with learned potentials"}, "ground_state": {"method": "r²SCAN", "program": "our DFT code", "energy_above_hull_meV_per_atom": 3, "magnetic_order": "none"}, "run_times": {"this_property": ["Our DFT code, r²SCAN single point with Bader charges (22 atoms, 400 k-points): 33 s on 16 vCPUs (AMD EPYC)."]}}